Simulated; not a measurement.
{"material": "Pm-3m RuAl(100) on P3₁21 Te(10-10)", "family": "metals on semiconductors and insulators", "design": {"substrate": "Te", "film": "RuAl", "fit": 1}, "method": "One abrupt interface between two stoichiometric slabs in vacuum, at 0 K, with the film strained to the substrate. Indices are on the axes of each space group's standard setting. Each crystal was relaxed beforehand in r²SCAN+rVV10 in VASP. The learned potential PET-MAD ranked its faces and endings, and with D3 chose the arrangement, and but for magnetic metals and some other magnets set the film's thinning and inner displacements and each slab's far face, which DFT holds as they are. r²SCAN+rVV10 in our DFT code (PAW, 480 eV, dipole correction) relaxed up to 6 Å on each side of the interface, and the same atoms of each slab alone, for up to three pairs of endings. The values are those of the pair with the highest work of separation less the cost of its two cuts, which is the potential's less what the bare slabs gain in DFT. Band edges are those of the unstrained bulk crystals in HSE06, plus any spin–orbit shift from r²SCAN in VASP, lined up by the atoms' potentials in each slab's middle, and followed to the interface along any field there.", "check_against_measurements": {"summary": "The barriers were compared with published measurements on 249 pairs, whatever face was measured and with a pair's two barriers related by its measured gap, and were 0.45 eV off for electrons and 0.53 for holes (root mean square), with the largest misses on wide gaps. Their differences between two substrates under one metal beat predicting none, though for electrons only narrowly without the gaps of over 5 eV, but those between two metals on one substrate didn't: they were 0.44 eV off against 0.38, though 70% of those measured at 0.2 eV or more had the right sign. The works were compared with those of 62 pairs, mostly from liquid drops on ceramics or glass and then raised by 28% (the median by which the solid metals' calculated surface energies exceed their liquids' measured surface tensions), and were 0.76 J/m² too high on average, most of all on nitrides, SiC and diamond, and their differences were worse than predicting none (1.04 against 0.54 J/m²). The dipole is unchecked. Where two metals' barriers were calculated to differ by 0.65 eV or more, the measured difference was typically a third of that, so a ranking of metals is the calculation's, and may not hold in real contacts. The 25 electron barriers that were calculated at 0.6 eV or less, with 1.5 eV or more for holes, were 0.5 eV too low on average. About a fifth of the library was added after this comparison: most of its magnets, ordered alloys and semimetals, every crystal of over 24 atoms, and those with Pr, Nd or a noble gas. Eleven electron barriers with those metals, seven of them Cr's, were then 0.77 eV off, or 0.43 without Cr on BN, which was 2.2 eV too low. Three more were stopped unfinished.", "properties": {"electron barrier": {"bar": "missed, with an error in a change of substrate of 0.63 eV, against a bar of 0.40 and 1.31 for predicting no change", "least_change_taken_as_resolved": "0.65 eV"}, "hole barrier": {"bar": "missed, with an error in a change of substrate of 0.80 eV, against a bar of 0.40 and 1.71 for predicting no change", "least_change_taken_as_resolved": "0.8 eV"}}, "failed": {"a barrier's change between two metals on one substrate": "an error of 0.44 eV, against a bar of 0.40 and 0.38 for predicting no change", "work of separation": "an error in a change of 1.04 J/m², against a bar of 0.45 and 0.54 for predicting no change"}}, "known_limit": "Against measurements of liquid metals on crystals with a gap, this method's works of separation did worse than predicting no change. They are those of ideal, clean faces, and can be many times the measured ones, above all on diamond, SiC and nitrides.", "warnings": ["Nothing tests how far the two crystals would react in time, or whether this interface could be grown. Other faces, endings or oxygen contents can give very different values."], "caution": "Some of these results are doubtful; see the notes after them.", "substrate": {"formula": "Te", "space_group": "P3_121", "lattice_lengths_A": [4.467, 4.467, 5.95], "face": "(10-10)", "cells_in_the_ending": 1, "outer_planes_before_relaxing": "Te, Te at 1.0 Å, Te at 2.1 Å", "hse06_gap_eV": 0.41, "r2scan_rvv10_gap_without_spin_orbit_coupling_eV": 0.34, "spin_orbit_coupling_included": true, "bare_ionisation_energy_eV": 4.7, "bare_electron_affinity_eV": 4.29}, "film": {"formula": "RuAl", "space_group": "Pm-3m", "lattice_lengths_A": [2.979, 2.979, 2.979], "face": "(100)", "cells_in_the_ending": 1, "outer_planes_before_relaxing": "Ru, Al at 1.5 Å, Ru at 3.0 Å", "on_the_relaxed_bare_face": "each element's outermost atom lies at a depth of 0.0 Å for Ru and 1.1 Å for Al", "note": "The lattice lengths are the unstrained crystal's, and the bare levels the strained film's.", "bare_work_function_eV": 4.5}, "fit": "6 cells of RuAl(100) on 2 of Te(10-10), with [010] along [0001], in 53.2 Å² and 84 atoms; the film is strained by +0.0% and −0.1% in the plane and +0.3% along its normal", "values": {"electron_barrier_eV": 0.54, "hole_barrier_eV": -0.13, "work_of_separation_J_per_m2": 3.63, "shortest_distance_across_A": 2.57, "interface_dipole_eV": -0.34}, "standard_errors": {"electron_barrier_eV": 0.2, "hole_barrier_eV": 0.2, "interface_dipole_eV": 0.2}, "definitions": {"electron_barrier_eV": "The substrate's conduction edge less the Fermi level.", "hole_barrier_eV": "The Fermi level less the substrate's valence edge.", "work_of_separation_J_per_m2": "The energy to part the interface into two relaxed slabs, with the film still strained.", "shortest_distance_across_A": "The shortest distance between an atom of the substrate and one of the film.", "interface_dipole_eV": "How far joining raises the film's levels against the substrate's, from where a common vacuum level puts them.", "standard_errors": "Rough allowances for tied endings, a field in a slab, charge in r²SCAN's bands or a semimetal's gap on the k-mesh. They aren't statistical, and leave out the method's own error."}, "search": ["the learned potential PET-MAD, with D3's dispersion, relaxed 32 placings of 2 pairs of endings, and has a work of separation of 3.74 J/m² for this one", "Te ends, before relaxing and in one cell of its face, in Te, Te at 1.0 Å, Te at 2.1 Å", "RuAl ends, before relaxing and in one cell of its face, in Ru, Al at 1.5 Å, Ru at 3.0 Å"], "other_endings": [], "bonding": "shortest distance across 2.57 Å (Ru–Te, the film's atom first); contacts within 1.17 times their covalent radii and 0.7 Å of both atoms' shortest: Ru–Te 26.3 per nm² at 2.57–2.75 Å", "structure": {"cell_A": [[0.0, 5.95, 0.0], [-8.933, 0.0, 0.0], [0.0, 0.0, 48.0]], "symbols": "Te Te Te Te Te Te Te Te Te Te Te Te Te Te Te Te Te Te Te Te Te Te Te Te Te Te Te Te Te Te Te Te Te Te Te Te Al Ru Al Ru Al Ru Al Ru Al Ru Al Ru Al Ru Al Ru Al Ru Al Ru Al Ru Al Ru Al Ru Al Ru Al Ru Al Ru Al Ru Al Ru Al Ru Al Ru Al Ru Al Ru Al Ru Al Ru", "substrate_atoms": 36, "positions_from_the_learned_potential_A": [[-1.72, 5.84, 7.22], [-3.4, 1.9, 8.13], [-1.65, 3.88, 9.24], [-3.89, 5.94, 11.14], [-1.18, 1.98, 12.15], [-3.87, 3.97, 13.18], [-1.64, 0.0, 14.99], [-3.42, 1.98, 16.02], [-1.64, 3.97, 17.05], [-3.87, 0.0, 18.86], [-1.18, 1.98, 19.89], [-3.87, 3.97, 20.91], [-1.64, 0.0, 22.73], [-3.42, 1.98, 23.76], [-1.54, 4.0, 24.76], [-4.18, 5.92, 26.59], [-1.43, 5.84, 28.97], [-4.17, 2.86, 28.95], [-6.18, 5.84, 7.22], [-7.86, 1.9, 8.13], [-6.12, 3.88, 9.24], [-8.36, 5.94, 11.14], [-5.65, 1.98, 12.15], [-8.34, 3.97, 13.18], [-6.11, 0.0, 14.99], [-7.88, 1.98, 16.02], [-6.11, 3.97, 17.05], [-8.34, 0.0, 18.86], [-5.65, 1.98, 19.89], [-8.34, 3.97, 20.91], [-6.11, 0.0, 22.73], [-7.88, 1.98, 23.76], [-5.88, 4.26, 24.99], [-0.07, 0.88, 26.09], [-6.31, 5.81, 28.43], [-7.69, 2.85, 28.96], [-4.42, 5.83, 40.78], [-5.9, 4.34, 39.51], [-4.41, 5.83, 37.96], [-5.9, 4.34, 36.51], [-4.42, 5.83, 35.02], [-5.9, 4.35, 33.51], [-4.41, 5.83, 32.0], [-5.89, 4.29, 30.45], [-1.44, 5.83, 40.78], [-2.93, 4.34, 39.51], [-1.44, 5.83, 37.96], [-2.93, 4.34, 36.51], [-1.44, 5.83, 35.04], [-2.94, 4.33, 33.56], [-1.44, 5.83, 32.21], [-2.89, 4.36, 30.61], [-7.39, 5.83, 40.78], [-8.88, 4.34, 39.51], [-7.39, 5.83, 37.96], [-8.88, 4.34, 36.51], [-7.38, 5.83, 35.02], [-8.87, 4.33, 33.56], [-7.39, 5.83, 32.02], [-8.92, 4.37, 30.62], [-4.42, 2.85, 40.78], [-5.9, 1.36, 39.51], [-4.41, 2.85, 37.96], [-5.9, 1.36, 36.51], [-4.43, 2.85, 35.03], [-5.9, 1.35, 33.5], [-4.43, 2.85, 32.1], [-5.91, 1.41, 30.42], [-1.44, 2.85, 40.78], [-2.93, 1.36, 39.51], [-1.44, 2.85, 37.96], [-2.93, 1.36, 36.51], [-1.44, 2.85, 35.03], [-2.94, 1.37, 33.56], [-1.44, 2.85, 32.04], [-2.89, 1.34, 30.61], [-7.39, 2.85, 40.78], [-8.88, 1.36, 39.51], [-7.39, 2.85, 37.96], [-8.88, 1.36, 36.51], [-7.37, 2.85, 35.03], [-8.87, 1.37, 33.55], [-7.36, 2.85, 32.08], [-8.92, 1.34, 30.63]], "relaxed_positions_A": [[-1.72, 5.84, 7.22], [-3.4, 1.9, 8.13], [-1.65, 3.88, 9.24], [-3.89, 5.94, 11.14], [-1.18, 1.98, 12.15], [-3.87, 3.97, 13.18], [-1.64, 0.0, 14.99], [-3.42, 1.98, 16.02], [-1.64, 3.97, 17.05], [-3.87, 0.0, 18.86], [-1.18, 1.98, 19.89], [-3.87, 3.97, 20.91], [-1.64, 0.0, 22.73], [-3.42, 1.98, 23.76], [-1.55, 4.03, 24.75], [-4.1, 5.85, 26.58], [-1.43, 5.83, 28.94], [-4.13, 2.85, 28.98], [-6.18, 5.84, 7.22], [-7.86, 1.9, 8.13], [-6.12, 3.88, 9.24], [-8.36, 5.94, 11.14], [-5.65, 1.98, 12.15], [-8.34, 3.97, 13.18], [-6.11, 0.0, 14.99], [-7.88, 1.98, 16.02], [-6.11, 3.97, 17.05], [-8.34, 0.0, 18.86], [-5.65, 1.98, 19.89], [-8.34, 3.97, 20.91], [-6.11, 0.0, 22.73], [-7.88, 1.98, 23.76], [-5.87, 4.24, 24.96], [0.11, 0.82, 26.08], [-6.23, 5.8, 28.38], [-7.74, 2.86, 28.99], [-4.41, 5.83, 40.83], [-5.9, 4.34, 39.56], [-4.41, 5.83, 38.0], [-5.9, 4.34, 36.55], [-4.43, 5.83, 35.06], [-5.9, 4.36, 33.52], [-4.43, 5.83, 31.99], [-5.9, 4.29, 30.46], [-1.44, 5.83, 40.83], [-2.93, 4.34, 39.56], [-1.44, 5.83, 38.0], [-2.93, 4.34, 36.55], [-1.43, 5.83, 35.07], [-2.96, 4.33, 33.59], [-1.45, 5.83, 32.27], [-2.86, 4.37, 30.64], [-7.39, 5.83, 40.83], [-8.88, 4.34, 39.56], [-7.39, 5.83, 38.0], [-8.88, 4.34, 36.55], [-7.38, 5.83, 35.06], [-8.85, 4.32, 33.58], [-7.38, 5.83, 32.01], [-8.96, 4.37, 30.67], [-4.41, 2.85, 40.83], [-5.9, 1.36, 39.56], [-4.41, 2.85, 38.0], [-5.9, 1.36, 36.55], [-4.45, 2.85, 35.06], [-5.9, 1.35, 33.52], [-4.44, 2.85, 32.07], [-5.92, 1.4, 30.41], [-1.44, 2.85, 40.83], [-2.93, 1.36, 39.56], [-1.44, 2.85, 38.0], [-2.93, 1.36, 36.55], [-1.44, 2.85, 35.06], [-2.96, 1.38, 33.59], [-1.45, 2.85, 32.1], [-2.86, 1.33, 30.64], [-7.39, 2.85, 40.83], [-8.88, 1.36, 39.56], [-7.39, 2.85, 38.0], [-8.88, 1.36, 36.55], [-7.36, 2.85, 35.06], [-8.85, 1.38, 33.59], [-7.36, 2.85, 32.06], [-8.96, 1.32, 30.66]], "largest_force_eV_per_A": 0.028}, "notes_on_the_results": {"warnings": ["The Fermi level has reached r²SCAN's own valence band, whose carriers hold it back, so the barriers are less sure. The edges are read just behind the relaxed atoms.", "A negative barrier's size isn't reliable, since the edges were corrected after the charge had settled, and the k-mesh misses the band's extremum. It means that there is little or no barrier, and that the other is about the gap.", "The joined cell has rearranged, moving an atom of Te in Te by 2.5 Å, and another search could end elsewhere."]}, "run_times": ["structure search with the learned potential PET-MAD and D3 (84 atoms): 171 s on 16 vCPUs (AMD EPYC).", "r²SCAN+rVV10 potentials and edges of a bulk crystal in our DFT code (3 atoms): 4 s on 16 vCPUs (AMD EPYC).", "HSE06 band edges of a bulk crystal in our DFT code (3 atoms): 7 s on 16 vCPUs (AMD EPYC).", "r²SCAN+rVV10 relaxation of a slab in our DFT code, 3 runs (36 to 84 atoms): 32 to 255 s each on 16 vCPUs (AMD EPYC).", "r²SCAN+rVV10 single point of a slab in our DFT code, 3 runs (36 to 84 atoms): 38 to 218 s each on 16 vCPUs (AMD EPYC, Intel Xeon)."]}